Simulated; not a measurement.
{"material": "NiSb", "structure_type": "space group P6_3/mmc", "space_group": "P6_3/mmc (194)", "method": "Plane-wave PAW DFT, on a perfect, fully ordered crystal. r²SCAN, PBEsol and RPBE each relaxed it at 0 K within its space group, and searched its primitive cell for a lower electronic or magnetic state. Each keeps its own lattice. The main method is r²SCAN, whose lattice and moments any further method takes, with no such search. Spin–orbit coupling is left out unless it's named. The values are thermal means at 295 K over the interpolated bands' Fermi surface, of both spins. ρλ is the resistivity times the mean free path if every state has the same path, and at equal specularity and reflection a lower one usually means that walls and grain boundaries cost less. Its mean is that of the mean conductivity. The ballistic conductance is per area of the named plane. Sheets are counted in the double-zone scheme where the space group sticks bands together. A separate HSE06 run did search for a lower state, and the doubts give its result. These values have no lab check of their own.", "conventional_cell_by_method": {"r²SCAN": {"a_A": 3.9318, "c_A": 5.1175}, "PBEsol": {"a_A": 3.9173, "c_A": 5.0678}, "RPBE": {"a_A": 4.0095, "c_A": 5.2047}}, "primitive_cell_in_r²SCAN": {"vectors_A": [[3.9318, 0.0, 0.0], [-1.9659, 3.4051, 0.0], [0.0, 0.0, 5.1175]], "fractional_sites": [["Ni", 0.0, 0.0, 0.0], ["Ni", 0.0, 0.0, 0.5], ["Sb", 0.3333, 0.6667, 0.25], ["Sb", 0.6667, 0.3333, 0.75]]}, "by_method": {"r²SCAN": {"rho_lambda_1e-16_ohm_m2": {"along a": 9.93, "along c": 10.4, "mean": 10.1}, "ballistic_conductance_1e15_S_m2": {"(0001)": 0.786, "(10-10)": 0.757, "(11-20)": 0.76, "(10-11)": 0.736, "mean over all planes": 0.743}, "area_of_both_spins_per_A2": 30.3, "mean_speed_1e5_m_s": 8.52, "states_per_eV_and_atom": 0.413}, "PBEsol": {"rho_lambda_1e-16_ohm_m2": {"along a": 9.32, "along c": 10.2, "mean": 9.59}, "ballistic_conductance_1e15_S_m2": {"(0001)": 0.81, "(10-10)": 0.8, "(11-20)": 0.805, "(10-11)": 0.776, "mean over all planes": 0.782}, "area_of_both_spins_per_A2": 31.9, "mean_speed_1e5_m_s": 7.93, "states_per_eV_and_atom": 0.495}, "RPBE": {"rho_lambda_1e-16_ohm_m2": {"along a": 9.48, "along c": 10.3, "mean": 9.73}, "ballistic_conductance_1e15_S_m2": {"(0001)": 0.795, "(10-10)": 0.785, "(11-20)": 0.794, "(10-11)": 0.766, "mean over all planes": 0.771}, "area_of_both_spins_per_A2": 31.4, "mean_speed_1e5_m_s": 7.3, "states_per_eV_and_atom": 0.575}, "r²SCAN with spin–orbit coupling": {"rho_lambda_1e-16_ohm_m2": {"along a": 10.0, "along c": 10.6, "mean": 10.2}, "ballistic_conductance_1e15_S_m2": {"(0001)": 0.773, "(10-10)": 0.747, "(11-20)": 0.751, "(10-11)": 0.726, "mean over all planes": 0.733}, "area_of_both_spins_per_A2": 29.9, "mean_speed_1e5_m_s": 8.3, "states_per_eV_and_atom": 0.417}, "LAK": {"rho_lambda_1e-16_ohm_m2": {"along a": 10.4, "along c": 10.8, "mean": 10.5}, "ballistic_conductance_1e15_S_m2": {"(0001)": 0.764, "(10-10)": 0.724, "(11-20)": 0.726, "(10-11)": 0.703, "mean over all planes": 0.711}, "area_of_both_spins_per_A2": 29.0, "mean_speed_1e5_m_s": 8.83, "states_per_eV_and_atom": 0.377}, "TASK": {"rho_lambda_1e-16_ohm_m2": {"along a": 9.9, "along c": 10.4, "mean": 10.1}, "ballistic_conductance_1e15_S_m2": {"(0001)": 0.789, "(10-10)": 0.759, "(11-20)": 0.762, "(10-11)": 0.738, "mean over all planes": 0.745}, "area_of_both_spins_per_A2": 30.4, "mean_speed_1e5_m_s": 8.92, "states_per_eV_and_atom": 0.394}, "HSE06": {"rho_lambda_1e-16_ohm_m2": {"along a": 10.3, "along c": 11.0, "mean": 10.5}, "ballistic_conductance_1e15_S_m2": {"(0001)": 0.753, "(10-10)": 0.723, "(11-20)": 0.735, "(10-11)": 0.706, "mean over all planes": 0.712}, "area_of_both_spins_per_A2": 29.0, "mean_speed_1e5_m_s": 11.1, "states_per_eV_and_atom": 0.3}}, "mean_rho_lambda": {"range_across_methods_as_percent_of_their_mean": 9.4, "over_copper's_in_the_same_functional": {"r²SCAN": 1.54, "PBEsol": 1.47, "RPBE": 1.41, "r²SCAN with spin–orbit coupling": 1.55, "LAK": 1.6, "TASK": 1.53, "HSE06": 1.6}}, "sheets_in_r²SCAN_at_0_K_with_at_least_1_percent_of_the_area": [{"copies": 1, "form": "open", "percent_of_the_area": 70.0, "mean_speed_1e5_m_s": 9.18}, {"copies": 1, "form": "closed, around holes", "percent_of_the_area": 21.0, "mean_speed_1e5_m_s": 8.14}, {"copies": 3, "form": "closed, around electrons", "percent_of_the_area": 8.7, "mean_speed_1e5_m_s": 4.06}], "percent_of_the_projected_states_within_0.1_eV_of_the_Fermi_level_in_r²SCAN": {"Ni s": 2, "Ni p": 3, "Ni d": 49, "Sb s": 8, "Sb p": 37}, "notes_on_the_results": {"doubts": ["In HSE06 the program warned of a possible lower state, with a gap or unpaired spins, though true metals can get that warning too. A search of the primitive cell found none."]}, "run_times": ["r²SCAN relaxation of the crystal, with a search for lower electronic states, in the DFT code (4 atoms): 109 s on 32 vCPUs (Intel Xeon).", "PBEsol relaxation of the crystal, with a search for lower electronic states, in the DFT code (4 atoms): 43 s on 32 vCPUs (AMD EPYC).", "RPBE relaxation of the crystal, with a search for lower electronic states, in the DFT code (4 atoms): 21 s on 32 vCPUs (AMD EPYC).", "r²SCAN Fermi surface, in the DFT code (4 atoms): 16 s on 16 vCPUs (Intel Xeon 6975P-C).", "PBEsol Fermi surface, in the DFT code (4 atoms): 9 s on 16 vCPUs (AMD EPYC 9755).", "RPBE Fermi surface, in the DFT code (4 atoms): 10 s on 16 vCPUs (Intel Xeon 6975P-C).", "r²SCAN with spin–orbit coupling Fermi surface, in the DFT code (4 atoms): 31 s on 16 vCPUs (Intel Xeon 6975P-C).", "LAK Fermi surface, in the DFT code (4 atoms): 15 s on 16 vCPUs (Intel Xeon 6975P-C).", "TASK Fermi surface, in the DFT code (4 atoms): 15 s on 16 vCPUs (AMD EPYC 9755).", "HSE06 Fermi surface, in the DFT code (4 atoms): 29 s on 16 vCPUs (Intel Xeon 6975P-C).", "HSE06 Fermi surface after a search for lower electronic states, in the DFT code (4 atoms): 135 s on 16 vCPUs (Intel Xeon 6975P-C)."]}